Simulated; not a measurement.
{"property": "nucleation of a metal on a surface: a small cluster, flat against heaped", "metal": "Ag", "atoms": 3, "substrate": "bare RuO₂(110)", "series": ["Ag clusters on bare RuO₂(110), by the number of atoms", "Clusters of 3 atoms on bare RuO₂(110), by the metal", "Clusters of 3 Ag atoms, by the substrate"], "slab": "The slab was cut from the bulk crystal, with 3 trilayers. The lowest is held at the bulk's places. Its cell has 108 atoms. This slab's lowest state is magnetic in r²SCAN+rVV10, and more weakly so in RPBE, which wasn't checked against a measurement.", "method": "Plane-wave PAW DFT, with a dipole correction, a 3×3 k-mesh and 0.15 eV of Gaussian smearing, from which the energies are extrapolated to none. PBEsol (cutoff 510 eV) chose the structures. r²SCAN+rVV10 (570 eV) and RPBE (510 eV) relaxed those again wherever they give a value, with no wider search. All are on r²SCAN+rVV10's lattice. In the DFT code each final energy had a search for lower electronic states with collinear spins, which doesn't try every magnetic order. There is no spin–orbit, zero-point or thermal term, and no vibrations were calculated. The free atom is in each method's lowest state, which needn't be the real atom's.", "search": "The learned potentials PET-MAD-S v1.6.0 and PET-OMat-S v1.0.0 (with D3) and a third one relaxed 370 random, grown and altered starts, and any that split or came within 4.3 Å of its periodic image was dropped. PBEsol at 450 eV on a 2×2 k-mesh shifted off Γ began to relax 10 of their low structures, and went on with 5, of which 2 had the full settings. A potential also chose some of the relaxations' steps, but every structure here ends on DFT's own forces (at most 0.06 eV/Å, or 0.08 in the other relaxed methods).", "definitions": "A cluster is heaped if an atom sits on top of others, or stands over 1.2 Å above one and clearly further from the slab, so an upright one counts. Any other is called flat, and can be tilted, puckered or even three-dimensional. Either may be a saddle. One under which a bond of the slab has parted counts apart, as reacted. Reactions, alloying and defects weren't searched for. But for their difference, the energies are of the lower of flat and heaped, and a positive binding is a gain.", "known_errors": "This method missed our own marks against measurements. In r²SCAN+rVV10, dimers' binding on metals had a median error of 47% (0.09 eV; always guessing the measured median gives 34%), too strong in 6 of 14, with the right sign in 10 of 11 changes over 0.1 eV. Lone atoms' binding, nearly all on metals, had a median error of 26% (0.53 eV; always guessing the measured median gives 15%), too strong in 21 of 26, with the right sign in 48 of 62 changes over 0.1 eV. Whether the flat cluster of six is the lower gave the observed wetting in 50 of 59 pairs, and wrongly said 'wets' in 9 and 'does not wet' in 0, while guessing that metals alone are wetted gets 50. No nitride, silica or passivated face was among these. A search of twice the effort from another seed, on 25 random pairs of this sort, ended over 0.1 eV lower for 8 of 129 structures and as much higher for 1 (by at most 1.2 eV, or 11% of that one's binding against free atoms). It found 6 forms that the first hadn't, and missed 3. With a denser mesh (and a metal one layer thicker) or a wider sheet, the binding per atom of 12 clusters of four against free atoms moved by at most 0.09 eV (2%). Heaped less flat moved by at most 0.11 eV (10% of its mean size), but for one case whose new search missed the lowest heap, by 2.0 eV.", "doubts": ["Some of these results are doubtful; see the notes after them."], "energies_eV": {"heaped less flat, for the whole cluster (positive if flat is lower)": {"PBEsol": 0.16, "r²SCAN+rVV10": 0.35, "RPBE": -0.3}, "binding per atom, against lone adatoms": {"PBEsol": 0.65, "r²SCAN+rVV10": 0.73, "RPBE": 0.56}, "binding of the last atom, against a lone adatom": {"PBEsol": 0.8, "r²SCAN+rVV10": 1.0, "RPBE": 0.8}, "energy per atom over the bulk metal": {"PBEsol": 0.8, "r²SCAN+rVV10": 0.73, "RPBE": 0.46}, "binding per atom, against free atoms": {"PBEsol": 2.29, "r²SCAN+rVV10": 2.44, "RPBE": 1.56}}, "agreement_on_the_sign": {"heaped less flat, for the whole cluster (positive if flat is lower)": "the methods disagree", "binding per atom, against lone adatoms": "all 3 methods agree"}, "structures_in_PBEsol": {"surface_cell_ang": [[11.25, 0.0], [-4.16, 10.45]], "flat": {"shape": "planar", "raised_atoms": 0, "distances_between_neighbours_ang": [2.63, 2.66, 2.79], "each_atom's_nearest_in_the_slab_ang": ["O 2.27", "O 2.27", "O 2.19"], "heights_over_the_clean_slab's_highest_atom_but_H_ang": [1.22, 1.24, 1.27], "largest_move_of_a_slab_atom_but_H_ang": 0.26, "bader_charge_e": 0.84, "atoms'_Hirshfeld_moments_muB": [0.0, 0.0, 0.0], "moment_of_the_cell_muB": 2.8, "work_function_eV": 4.72, "binding_within_the_cluster_lifted_off_and_frozen_eV": 3.05, "binding_of_that_frozen_cluster_to_the_slab_eV": 3.83, "distance_to_its_periodic_image_ang": 8.6, "atoms_from_its_middle_ang": ["Ag -1.57 0.29 -0.02", "Ag 1.10 1.13 0.00", "Ag 0.47 -1.42 0.03"], "nearest_slab_atoms_ang": ["O -0.68 -2.82 -1.21", "O 2.74 2.28 -1.07", "O -3.15 -0.95 -1.08", "O 0.46 1.65 -2.50", "O -0.91 -0.37 -2.54", "O 1.70 -2.12 -2.40", "Ru -1.50 1.52 -2.55", "Ru 1.06 -0.24 -2.50", "Ru 1.59 3.23 -2.36", "O -3.46 1.40 -2.40", "Ru -2.01 -1.95 -2.37", "O 3.03 -0.12 -2.38", "Ru 0.59 -3.74 -2.36", "O 0.28 4.10 -1.28"]}, "heaped": {"shape": "planar", "raised_atoms": 1, "distances_between_neighbours_ang": [2.6, 2.6, 2.67], "each_atom's_nearest_in_the_slab_ang": ["O 2.10", "O 2.10", "O 4.59"], "heights_over_the_clean_slab's_highest_atom_but_H_ang": [1.36, 1.36, 3.59], "largest_move_of_a_slab_atom_but_H_ang": 0.21, "bader_charge_e": 0.67, "atoms'_Hirshfeld_moments_muB": [0.0, 0.0, 0.0], "moment_of_the_cell_muB": 3.5, "work_function_eV": 4.37, "binding_within_the_cluster_lifted_off_and_frozen_eV": 3.04, "binding_of_that_frozen_cluster_to_the_slab_eV": 3.67, "distance_to_its_periodic_image_ang": 10.0, "atoms_from_its_middle_ang": ["Ag -0.76 -1.10 -0.74", "Ag 0.74 1.11 -0.74", "Ag 0.02 -0.02 1.49"], "nearest_slab_atoms_ang": ["O 1.71 2.56 -1.92", "O -1.74 -2.54 -1.92", "Ru -0.01 0.01 -3.33", "O 0.60 -1.87 -3.26", "O 1.96 0.13 -3.26", "O -0.63 1.89 -3.26", "O -1.98 -0.11 -3.26"]}}, "lone_adatom": {"binding_against_the_free_atom_eV": {"PBEsol": 1.64, "r²SCAN+rVV10": 1.71, "RPBE": 1.0}, "in_PBEsol": {"each_atom's_nearest_in_the_slab_ang": ["O 2.15"], "heights_over_the_clean_slab's_highest_atom_but_H_ang": [1.21], "largest_move_of_a_slab_atom_but_H_ang": 0.22, "bader_charge_e": 0.42, "atoms'_Hirshfeld_moments_muB": [0.0], "moment_of_the_cell_muB": 4.8, "work_function_eV": 4.84}}, "free_atom's_unpaired_electrons": {"PBEsol": 1.0, "r²SCAN+rVV10": 1.0, "RPBE": 1.0}, "bulk_metal_cohesive_energy_eV": {"PBEsol": 3.09, "r²SCAN+rVV10": 3.17, "RPBE": 2.02}, "clean_slab_in_PBEsol": {"work_function_eV": 5.39}, "other_runs": "Those of the lone adatom, the clean slab and the other references are in this pair's record of two atoms, and each smaller cluster's in its own.", "notes_on_the_results": {"doubts": ["The clean slab is magnetic in PBEsol, r²SCAN+rVV10 and RPBE, which may be an artefact, and the energies there include whatever of that magnetism the metal quenches."]}, "run_times": ["relaxations with a learned potential, and not DFT, 4 runs (111 atoms): 1 to 24 s each on one shared H100.", "search for a cluster's structures on the learned potential PET-MAD-S v1.6.0 (111 atoms): 763 s on 8 vCPUs (AMD EPYC).", "search for a cluster's structures on the learned potential PET-OMat-S v1.0.0 (111 atoms): 633 s on 8 vCPUs (AMD EPYC).", "PBEsol points of a first look at a cluster, in the DFT code, 4 runs (111 atoms): 138 to 274 s each on 16 vCPUs (AMD EPYC, Intel Xeon).", "PBEsol points of a first look at a cluster (first steps chosen on PET-MAD-S v1.6.0, corrected to them), in the DFT code, 3 runs (111 atoms): 278 to 428 s each on 16 vCPUs (AMD EPYC, Intel Xeon, Intel Xeon 6975P-C).", "PBEsol points of a first look at a cluster (first steps chosen on PET-OMat-S v1.0.0, corrected to them), in the DFT code, 3 runs (111 atoms): 465 to 536 s each on 16 vCPUs (AMD EPYC 9755, Intel Xeon).", "PBEsol points that relax a cluster (first steps chosen on PET-MAD-S v1.6.0, corrected to them), in the DFT code, 2 runs (111 atoms): 149 to 874 s each on 16 vCPUs (AMD EPYC, Intel Xeon).", "PBEsol points that relax a cluster, in the DFT code, 2 runs (111 atoms): 198 to 325 s each on 16 vCPUs (AMD EPYC).", "PBEsol points that relax a cluster (first steps chosen on PET-OMat-S v1.0.0, corrected to them), in the DFT code (111 atoms): 403 s on 16 vCPUs (Intel Xeon).", "PBEsol points that relax a cluster, with the search for lower states, in the DFT code (111 atoms): 740 s on 32 vCPUs (AMD EPYC).", "PBEsol points that relax a cluster, with the search for lower states (first steps chosen on PET-MAD-S v1.6.0, corrected to them), in the DFT code (111 atoms): 613 s on 32 vCPUs (Intel Xeon).", "r²SCAN+rVV10 points that relax a cluster, with the search for lower states, in the DFT code (111 atoms): 1,043 s on 32 vCPUs (AMD EPYC).", "RPBE points that relax a cluster, with the search for lower states, in the DFT code (111 atoms): 977 s on 32 vCPUs (AMD EPYC).", "PBEsol single points of a cluster lifted off its slab, with the search for lower states, in the DFT code, 2 runs (3 atoms): 24 to 41 s each on 8 vCPUs (AMD EPYC 9755, Intel Xeon).", "r²SCAN+rVV10 points that relax a cluster, with the search for lower states (first steps chosen on PET-MAD-S v1.6.0, corrected to them), in the DFT code (111 atoms): 750 s on 32 vCPUs (AMD EPYC).", "RPBE points that relax a cluster, with the search for lower states (first steps chosen on PET-MAD-S v1.6.0, corrected to them), in the DFT code (111 atoms): 688 s on 32 vCPUs (Intel Xeon)."]}